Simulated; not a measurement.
{"formula": "NaTlSiO4", "space_group": "Pnma", "property": "effective masses", "method": {"name": "r²SCAN without spin–orbit coupling or phonons, as the bare bands' conductivity masses, averaged over each edge's carriers at 300 K", "program": "The DFT code and BoltzTraP2 26.3.1", "known_error": "We have no test on bands as narrow as its holes', whose masses depend strongly on the functional, and whose real carriers often hop as small polarons, while in our tests the electrons' masses of 12 semiconductors were 8% off HSE06's."}, "notes": ["A carrier's mass is the harmonic mean over directions.", "The distance to the next band is the least at one k-point, among the states within 0.1 eV of the edge.", "Coordinates of k are in the reciprocal axes of the conventional cell.", "The remaining notes are on the crystal's structure and ground state.", "The gap in r²SCAN is typically 20 to 30% too narrow, by our tests."], "values": {"electron_mass_mₑ": 0.42, "electron_masses_by_direction_mₑ": {"along b": 0.36, "along a": 0.38, "along c": 0.54}, "electron_density_of_states_mass_mₑ": 0.41, "effective_density_of_conduction_states_at_300_K_per_cm3": 6.7e+18, "conduction_bottom_at": "Γ", "distance_to_the_next_conduction_band_eV": 1.17, "hole_mass_mₑ": 3.2, "hole_masses_by_direction_mₑ": {"along b": 2.6, "along a": 2.8, "along c": 5.4}, "hole_density_of_states_mass_mₑ": 5.6, "effective_density_of_valence_states_at_300_K_per_cm3": 3.4e+20, "valence_top_at": "zone-boundary point k = (0, 0.5, 0.5)", "distance_to_the_next_valence_band_eV": 0.0}, "structure": {"cell": {"a": 10.813, "b": 6.501, "c": 5.125}, "sites": [["Na", "4a", 0, 0, 0], ["Tl", "4c", 0.2177, 0.25, 0.4785], ["Si", "4c", 0.3996, 0.25, 0.9368], ["O", "4c", 0.0411, 0.25, 0.675], ["O", "4c", 0.3932, 0.25, 0.252], ["O", "8d", 0.1713, 0.5548, 0.293]], "relaxed_in": "r²SCAN", "starting_structure": "a guess, made by putting other elements into another crystal's structure, and relaxing or resizing it with learned potentials"}, "ground_state": {"method": "r²SCAN", "program": "dft", "energy_above_hull_meV_per_atom": 0, "magnetic_order": "none"}, "notes_on_the_results": {"notes": ["Two bands meet at the valence top, to within 5 meV."]}, "run_times": {"this_property": ["r²SCAN single point with band energies, 6 runs (28 atoms, 36 k-points): from 11 s (bands at 36 k-points) to 42 s (bands at 320 k-points) on 16 vCPUs, summing to 2.4 min.", "r²SCAN single point with band energies (28 atoms, 36 k-points, bands at 1 k-point): 10 s on 4 vCPUs (Intel Xeon).", "BoltzTraP2, band interpolation and Boltzmann transport (28 atoms, 9 bands, 539 irreducible k-points): 14 s on 4 vCPUs (AMD EPYC).", "Together these used 40 vCPU-minutes."]}}